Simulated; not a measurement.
{"formula": "Ta10W", "space_group": "C2/m", "property": "orbital make-up of the electronic states", "method": {"name": "r²SCAN, with Löwdin's projections of the states", "program": "our DFT code", "known_error": "In our tests on 61 crystals, our DFT code and VASP agreed within 0.05 eV on a centre and 1 point on a share nine times in ten, but another choice of orbitals often changes a share by 10 to 60% of itself, and typically moves a centre by 0.1 eV, or by 0.3 for an early metal's d and 0.7 for a metal's p."}, "notes": ["Our DFT code projects the states on free atoms' orbitals, made orthogonal by Löwdin's method, and our own script averages over energy, so counts and shares are approximate.", "A shell's centre is the mean energy of the middle 80% of its filled states, over all its element's atoms, and its marks are the means around their 10% and 90% points. Its count includes its share of the bonds, so a formally empty shell has one too.", "Energies are from the Fermi level, and states are counted down to −17 eV. A shell may have gaps between its marks, so its centre is a mean and needn't be a level. Weight in a distant band can pull a mark far out, and the centre too.", "Densities of states are of both spins, and are converged to about 5%, except beside narrow peaks and in dips. Those at the Fermi level are averaged over about 0.1 eV, so beside a steep edge they take in its tail.", "The rest of the states lies in shells that aren't named, such as most elements' outer s, or in no orbital, as between the atoms. Most metals' empty p shells aren't projected on, so their neighbours' counts and shares take in part of that weight.", "These states are calculated without spin–orbit coupling, which would split Ta 5d and W 5d."], "structure": {"cell": {"a": 13.58, "b": 4.657, "c": 7.156, "beta": 120}, "sites": [["Ta", "4i", 0.0892, 0, 0.4467], ["Ta", "4i", 0.18, 0, 0.9099], ["Ta", "4i", 0.274, 0, 0.3669], ["Ta", "4i", 0.3667, 0, 0.8225], ["Ta", "4i", 0.4534, 0, 0.2754], ["W", "2a", 0, 0, 0]], "relaxed_in": "r²SCAN", "starting_structure": "a guess, made by putting other elements into another crystal's structure, and relaxing or resizing it with learned potentials"}, "values": {"filled_shells": {"Ta 5d": {"electrons_per_atom": 4.0, "centre_eV": -1.78, "lower_mark_eV": -3.9, "upper_mark_eV": -0.3}, "W 5d": {"electrons_per_atom": 5.0, "centre_eV": -1.94, "lower_mark_eV": -3.9, "upper_mark_eV": -0.5}}, "states_at_the_fermi_level_per_eV_per_atom": 1.1, "mean_states_per_eV_per_atom_in_ranges_from_the_fermi_level": {"−1.5 to 0 eV": 1.43, "−0.3 to 0 eV": 1.31, "0 to 0.3 eV": 1.0, "0 to 1.5 eV": 0.55}, "shares_at_the_fermi_level_percent": {"Ta 5d": 80, "W 5d": 5, "the rest": 15}, "states_at_the_fermi_level_per_eV_per_atom_of_its_element": {"Ta 5d": 0.96, "W 5d": 0.65}}, "ground_state": {"method": "r²SCAN", "program": "our DFT code", "energy_above_hull_meV_per_atom": 13, "magnetic_order": "none"}, "notes_on_the_results": {"notes": ["Within 1.5 eV of the Fermi level the density of states, per eV and atom and averaged over about 0.1 eV, is highest (1.81) at the lower end of that range. Within 1.5 eV of the Fermi level it is lowest (0.27) at +1.40 eV."]}, "run_times": {"this_property": ["Our DFT code, r²SCAN single point with density of states (11 atoms, 384 k-points, 2,475-point k-mesh for the density of states): 53 s on 16 vCPUs (AMD EPYC)."]}}